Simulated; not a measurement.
{"material": "R-3c Cr₂O₃(0001) on P312 SrGeTeO₆(0001)", "family": "junctions of semiconductors and insulators", "design": {"substrate": "SrGeTeO6", "film": "Cr2O3", "fit": 1}, "method": "One abrupt interface between two stoichiometric slabs in vacuum, at 0 K, with the film strained to the substrate. Indices are on the axes of each space group's standard setting. Each crystal was relaxed beforehand in r²SCAN+rVV10 in VASP. The learned potential PET-MAD ranked its faces and endings, and with D3 chose the arrangement, and but for magnetic metals and some other magnets set the film's thinning and inner displacements and each slab's far face, which DFT holds as they are. r²SCAN+rVV10 in our DFT code (PAW, 480 eV, dipole correction) relaxed up to 6 Å on each side of the interface, and the same atoms of each slab alone, for up to three pairs of endings. The values are those of the pair with the highest work of separation less the cost of its two cuts, which is the potential's less what the bare slabs gain in DFT. Band edges are those of the unstrained bulk crystals in HSE06, plus any spin–orbit shift from r²SCAN in VASP, lined up by the atoms' potentials in each slab's middle, and followed to the interface along any field there.", "check_against_measurements": {"summary": "The valence offsets were compared with published measurements on 103 pairs, whatever face was measured, and the conduction offsets on 40, many of them derived from measured gaps. They were 0.91 and 0.93 eV off (root mean square). Half of the valence offsets were within 0.38 eV, but 19 missed by over 1 eV, and the worst by 3.9 eV. Sorted afterwards, those with a face that is said to be made neutral by a partly filled plane, or with a warning of a field, did no better than predicting no change, and those with a gap of over 6 eV were about 1.2 eV off. The work and the dipole are unchecked. About a fifth of the library was added after this comparison: most of its magnets, ordered alloys and semimetals, every crystal of over 24 atoms, and those with Pr, Nd or a noble gas.", "properties": {"valence offset": {"bar": "missed, with a mean error in a change of 0.92 eV, against a bar of 0.35 and 1.76 for predicting no change", "least_change_taken_as_resolved": "0.95 eV"}, "conduction offset": {"bar": "missed, with a mean error in a change of 0.70 eV, against a bar of 0.35 and 1.42 for predicting no change", "least_change_taken_as_resolved": "0.95 eV"}}}, "known_limit": "Our DFT code often warns that a k-mesh, which is shifted off Γ, lacks the crystal's symmetry. For 107 bulk crystals with that warning, the HSE06 gaps were within 0.1 eV of VASP's. Its effect on the slabs is untested.", "warnings": ["HSE06 can miss a magnet's gap by over 1 eV. It makes those of iron(III)'s and chromium(III)'s oxides too wide, and those of manganese(II)'s compounds too narrow.", "Nothing tests how far the two crystals would react in time, or whether this interface could be grown. Other faces, endings or oxygen contents can give very different values."], "caution": "Some of these results are doubtful; see the notes after them.", "substrate": {"formula": "SrGeTeO6", "space_group": "P312", "lattice_lengths_A": [5.067, 5.067, 5.397], "face": "(0001)", "cells_in_the_ending": 2, "outer_planes_before_relaxing": "Sr, O₆ at 1.6 Å, Ge₂Te₂ at 2.7 Å", "on_the_relaxed_bare_face": "each element's outermost atom lies at a depth of 0.0 Å for Sr, 1.1 Å for O, 2.2 Å for Te and 2.2 Å for Ge", "hse06_gap_eV": 5.25, "r2scan_rvv10_gap_without_spin_orbit_coupling_eV": 4.07, "spin_orbit_coupling_included": true, "bare_ionisation_energy_eV": 5.62, "bare_electron_affinity_eV": 0.37}, "film": {"formula": "Cr2O3", "space_group": "R-3c", "lattice_lengths_A": [4.943, 4.943, 13.626], "face": "(0001)", "cells_in_the_ending": 1, "outer_planes_before_relaxing": "Cr, O₃ at 0.9 Å, Cr at 1.9 Å, Cr at 2.3 Å", "on_the_relaxed_bare_face": "each element's outermost atom lies at a depth of 0.0 Å for Cr and 0.4 Å for O", "space_group_note": "The group is that without the spins. The cell was relaxed in a magnetic order of lower symmetry.", "note": "The lattice lengths are the unstrained crystal's, and the bare levels the strained film's.", "hse06_gap_eV": 4.54, "r2scan_rvv10_gap_without_spin_orbit_coupling_eV": 2.59, "spin_orbit_coupling_included": false, "bare_ionisation_energy_eV": 6.5, "bare_electron_affinity_eV": 1.95}, "fit": "2 cells of Cr₂O₃(0001) on 2 of SrGeTeO₆(0001), with [1-210] along [2-1-10], in 44.5 Å² and 152 atoms; the film is strained by +2.5% and +2.5% in the plane and −1.6% along its normal", "values": {"valence_offset_eV": 2.33, "conduction_offset_eV": 1.62, "work_of_separation_J_per_m2": 1.12, "shortest_distance_across_A": 2.43, "interface_dipole_eV": 3.2, "alignment": "staggered (type II), with the lower conduction edge in SrGeTeO₆ and the higher valence edge in Cr₂O₃"}, "standard_errors": {}, "definitions": {"valence_offset_eV": "The film's valence edge less the substrate's.", "conduction_offset_eV": "The film's conduction edge less the substrate's.", "work_of_separation_J_per_m2": "The energy to part the interface into two relaxed slabs, with the film still strained.", "shortest_distance_across_A": "The shortest distance between an atom of the substrate and one of the film.", "interface_dipole_eV": "How far joining raises the film's levels against the substrate's, from where a common vacuum level puts them."}, "search": ["the learned potential PET-MAD, with D3's dispersion, relaxed 32 placings, and has a work of separation of 1.00 J/m² for this one", "SrGeTeO₆(0001) is made neutral by a partly filled outer plane, and ends, before relaxing and in 2 cells of its face, in Sr, O₆ at 1.6 Å, Ge₂Te₂ at 2.7 Å", "Cr₂O₃ ends, before relaxing and in one cell of its face, in Cr, O₃ at 0.9 Å, Cr at 1.9 Å, Cr at 2.3 Å", "the potential has no spin, and was given Ga in place of Cr"], "other_endings": [], "bonding": "shortest distance across 2.43 Å (O–Sr, the film's atom first); contacts within 1.17 times their covalent radii and 0.7 Å of both atoms' shortest: O–Sr 6.7 per nm² at 2.43–2.45 Å, Cr–Sr 2.2 per nm² at 3.05 Å", "magnetism": ["bulk Cr₂O₃ is antiferromagnetic, with 2.8 µB on Cr, which came lowest from 10 collinear starts in VASP's r²SCAN before it was relaxed, by 23 meV for each magnetic atom; longer and non-collinear orders weren't tried, and the real crystal's may differ", "in our DFT code's spheres, which differ from VASP's, its magnetic atoms nearest the interface have 2.2 µB on Cr, against 2.2 µB on Cr at the bare face; inside the slab they have 2.4 µB on Cr", "Cr₂O₃'s cells are counted as magnetic ones, and its slab's moments needn't cancel", "with spins started as in the bulk, the joined cell has 0.0 µB, and its parts 0.0"], "moments_of_the_structures_atoms_bohr_magnetons": [-0.0, -0.0, -0.0, -0.0, -0.0, -0.0, -0.0, 0.0, 0.0, 0.0, -0.0, 0.0, 0.0, 0.0, -0.0, 0.0, 0.0, -0.0, -0.0, -0.0, -0.0, -0.0, -0.0, -0.0, -0.0, -0.0, -0.0, -0.0, -0.0, 0.0, 0.0, 0.0, 0.0, 0.0, 0.0, -0.0, -0.0, -0.0, -0.0, -0.0, -0.0, -0.0, -0.0, -0.0, -0.0, -0.0, -0.0, -0.0, -0.0, -0.0, -0.0, -0.0, -0.0, -0.0, -0.0, -0.0, -0.0, -0.0, -0.0, -0.0, -0.0, 0.0, -0.0, 0.0, -0.0, -0.01, -0.01, -0.0, -0.0, -0.0, -0.01, -0.0, 2.11, -0.05, -0.05, -0.05, -2.27, 2.41, 0.0, 0.0, 0.0, -2.34, 2.35, 0.0, 0.0, 0.0, -2.38, 2.41, 0.0, 0.0, -0.0, -2.39, 2.39, -0.0, -0.0, 0.0, -2.39, 2.39, 0.0, 0.0, 0.0, -2.35, 2.38, 0.0, -0.0, 0.01, -2.38, 2.28, 0.01, 0.01, 0.01, -2.18, 2.11, -0.05, -0.05, -0.05, -2.27, 2.41, 0.0, 0.0, 0.0, -2.34, 2.35, 0.0, 0.0, 0.0, -2.38, 2.41, 0.0, 0.0, -0.0, -2.39, 2.39, -0.0, -0.0, 0.0, -2.39, 2.39, 0.0, -0.0, -0.0, -2.36, 2.38, 0.0, 0.01, -0.01, -2.39, 2.31, 0.01, 0.01, 0.01, -2.22], "structure": {"cell_A": [[-2.534, 4.388, 0.0], [-7.601, -4.388, 0.0], [0.0, 0.0, 51.84]], "symbols": "Sr O O O O O O Ge Te Ge Te O O O O O O Sr Sr O O O O O O Ge Te Ge Te O O O O O O Sr Sr O O O O O O Ge Te Ge Te O O O O O O Sr Sr O O O O O O Ge Te Ge Te O O O O O O Sr Cr O O O Cr Cr O O O Cr Cr O O O Cr Cr O O O Cr Cr O O O Cr Cr O O O Cr Cr O O O Cr Cr O O O Cr Cr O O O Cr Cr O O O Cr Cr O O O Cr Cr O O O Cr Cr O O O Cr Cr O O O Cr Cr O O O Cr Cr O O O Cr", "substrate_atoms": 72, "positions_from_the_learned_potential_A": [[-10.08, -0.02, 6.77], [-4.07, -1.63, 7.98], [-1.89, -0.03, 8.0], [-4.06, 1.72, 7.94], [-9.12, -1.75, 7.93], [-7.13, -0.03, 7.9], [-6.67, -2.68, 7.97], [-5.08, 2.89, 9.03], [-2.56, 1.44, 9.09], [-7.58, -1.42, 9.06], [-7.56, 1.48, 9.01], [-3.51, 2.74, 10.15], [-3.13, -0.05, 10.14], [-5.98, 1.63, 10.13], [-6.03, -1.64, 10.11], [-8.23, 0.01, 10.12], [-8.54, -2.69, 10.12], [-7.6, -4.38, 11.76], [-5.07, -0.01, 11.76], [-4.09, -1.66, 13.39], [-1.93, -0.01, 13.39], [-4.11, 1.68, 13.39], [-9.16, -1.66, 13.39], [-7.0, -0.01, 13.39], [-6.65, -2.71, 13.39], [-5.07, 2.93, 14.46], [-2.53, 1.46, 14.46], [-7.6, -1.46, 14.46], [-5.07, -2.93, 14.46], [-3.51, 2.72, 15.53], [-3.14, -0.01, 15.53], [-6.02, 1.68, 15.53], [-6.04, -1.66, 15.53], [-8.21, -0.01, 15.53], [-8.55, -2.71, 15.53], [0.0, 0.0, 17.16], [-5.07, 0.0, 17.16], [-4.09, -1.66, 18.78], [-1.93, -0.01, 18.78], [-4.11, 1.68, 18.78], [-9.16, -1.66, 18.78], [-7.0, -0.01, 18.78], [-6.65, -2.71, 18.78], [-5.07, 2.93, 19.86], [-2.53, 1.46, 19.86], [-7.6, -1.46, 19.86], [-5.07, -2.93, 19.86], [-3.51, 2.72, 20.93], [-3.14, -0.01, 20.93], [-6.02, 1.68, 20.93], [-6.04, -1.66, 20.93], [-8.21, -0.01, 20.93], [-8.55, -2.71, 20.93], [-2.56, 4.37, 22.57], [-5.05, 0.02, 22.57], [-4.1, -1.66, 24.16], [-1.92, 0.03, 24.22], [-4.12, 1.68, 24.2], [-9.17, -1.63, 24.21], [-6.96, -0.04, 24.17], [-6.68, -2.75, 24.16], [-2.51, -1.43, 25.25], [-2.53, 1.51, 25.35], [-7.63, -1.49, 25.27], [-7.62, 1.43, 25.23], [-3.59, 2.69, 26.41], [-3.12, -0.03, 26.35], [-6.09, 1.82, 26.36], [-6.1, -1.74, 26.31], [-8.09, -0.04, 26.38], [-8.54, -2.65, 26.42], [-5.16, 0.01, 27.5], [-2.74, -1.49, 45.07], [-3.57, 0.08, 44.96], [-6.21, 1.38, 44.96], [-3.49, 2.83, 44.96], [-5.27, -0.03, 44.1], [-2.74, 1.43, 43.74], [-4.49, 1.32, 42.76], [-6.83, -0.03, 42.75], [-4.49, -1.39, 42.76], [-2.74, -1.49, 41.93], [-5.27, -0.03, 41.33], [-6.04, 1.55, 40.52], [-3.72, 2.89, 40.52], [-3.51, -0.15, 40.52], [-2.74, 1.43, 39.6], [-2.74, -1.49, 39.2], [-4.49, -1.62, 38.28], [-4.29, 1.43, 38.28], [-1.96, 0.09, 38.29], [-5.27, -0.03, 37.37], [-2.74, 1.43, 36.97], [-6.04, -1.37, 36.05], [-3.72, -0.03, 36.05], [-6.05, 1.31, 36.05], [-2.74, -1.49, 35.13], [-5.27, -0.03, 34.73], [-1.96, -0.15, 33.81], [-4.29, -1.49, 33.81], [-4.49, 1.55, 33.82], [-2.72, 1.43, 33.04], [-2.73, -1.5, 32.43], [-3.52, 0.07, 31.6], [-6.25, 1.42, 31.57], [-3.53, 2.8, 31.56], [-5.28, -0.06, 30.77], [-2.71, 1.47, 30.28], [-4.44, 1.31, 29.44], [-6.88, -0.05, 29.34], [-4.45, -1.43, 29.41], [-2.65, -1.45, 29.32], [-7.8, -1.49, 45.07], [-8.64, 0.08, 44.96], [-1.15, 1.38, 44.96], [-6.02, -1.56, 44.96], [-0.2, -0.03, 44.1], [-5.27, -2.96, 43.74], [-7.02, -3.07, 42.76], [-1.77, -0.03, 42.75], [-1.95, 3.0, 42.76], [-7.8, -1.49, 41.93], [-0.2, -0.03, 41.33], [-0.98, 1.55, 40.52], [-6.25, -1.5, 40.52], [-8.58, -0.15, 40.52], [-5.27, -2.96, 39.6], [-7.8, -1.49, 39.2], [-1.96, 2.77, 38.28], [-6.82, -2.95, 38.28], [-7.02, 0.09, 38.29], [-0.2, -0.03, 37.37], [-5.27, -2.96, 36.97], [-3.51, 3.02, 36.05], [-8.78, -0.03, 36.05], [-0.98, 1.31, 36.05], [-7.8, -1.49, 35.13], [-0.2, -0.03, 34.73], [-7.03, -0.15, 33.81], [-1.75, 2.9, 33.81], [-7.02, -2.84, 33.82], [-5.28, -2.96, 33.02], [-7.81, -1.49, 32.37], [-8.58, 0.1, 31.56], [-1.18, 1.43, 31.6], [-6.04, -1.62, 31.6], [-0.18, 0.01, 30.57], [-5.28, -2.99, 30.2], [-6.97, -3.01, 29.36], [-1.78, 0.09, 29.38], [-2.02, 2.97, 29.37], [-7.9, -1.54, 28.87]], "relaxed_positions_A": [[-10.08, -0.02, 6.77], [-4.07, -1.63, 7.98], [-1.89, -0.03, 8.0], [-4.06, 1.72, 7.94], [-9.12, -1.75, 7.93], [-7.13, -0.03, 7.9], [-6.67, -2.68, 7.97], [-5.08, 2.89, 9.03], [-2.56, 1.44, 9.09], [-7.58, -1.42, 9.06], [-7.56, 1.48, 9.01], [-3.51, 2.74, 10.15], [-3.13, -0.05, 10.14], [-5.98, 1.63, 10.13], [-6.03, -1.64, 10.11], [-8.23, 0.01, 10.12], [-8.54, -2.69, 10.12], [-7.6, -4.38, 11.76], [-5.07, -0.01, 11.76], [-4.09, -1.66, 13.39], [-1.93, -0.01, 13.39], [-4.11, 1.68, 13.39], [-9.16, -1.66, 13.39], [-7.0, -0.01, 13.39], [-6.65, -2.71, 13.39], [-5.07, 2.93, 14.46], [-2.53, 1.46, 14.46], [-7.6, -1.46, 14.46], [-5.07, -2.93, 14.46], [-3.51, 2.72, 15.53], [-3.14, -0.01, 15.53], [-6.02, 1.68, 15.53], [-6.04, -1.66, 15.53], [-8.21, -0.01, 15.53], [-8.55, -2.71, 15.53], [0.0, 0.0, 17.16], [-5.07, 0.0, 17.16], [-4.09, -1.66, 18.78], [-1.93, -0.01, 18.78], [-4.11, 1.68, 18.78], [-9.16, -1.66, 18.78], [-7.0, -0.01, 18.78], [-6.65, -2.71, 18.78], [-5.07, 2.93, 19.86], [-2.53, 1.46, 19.86], [-7.6, -1.46, 19.86], [-5.07, -2.93, 19.86], [-3.51, 2.72, 20.93], [-3.14, -0.01, 20.93], [-6.02, 1.68, 20.93], [-6.04, -1.66, 20.93], [-8.21, -0.01, 20.93], [-8.55, -2.71, 20.93], [-2.58, 4.37, 22.58], [-5.07, 0.01, 22.57], [-4.14, -1.67, 24.21], [-1.96, 0.02, 24.29], [-4.15, 1.65, 24.3], [-9.24, -1.66, 24.27], [-7.01, -0.04, 24.19], [-6.72, -2.75, 24.18], [-2.56, -1.45, 25.29], [-2.57, 1.49, 25.44], [-7.67, -1.49, 25.27], [-7.67, 1.42, 25.26], [-3.66, 2.66, 26.5], [-3.11, -0.05, 26.46], [-6.15, 1.82, 26.4], [-6.17, -1.77, 26.34], [-8.14, -0.06, 26.39], [-8.58, -2.65, 26.47], [-5.24, -0.02, 27.54], [-2.69, -1.48, 44.98], [-3.52, 0.1, 44.87], [-6.17, 1.4, 44.87], [-3.44, 2.85, 44.87], [-5.22, -0.01, 44.01], [-2.69, 1.45, 43.65], [-4.44, 1.34, 42.67], [-6.79, -0.01, 42.66], [-4.44, -1.37, 42.67], [-2.69, -1.47, 41.84], [-5.22, -0.01, 41.24], [-6.0, 1.57, 40.43], [-3.67, 2.91, 40.43], [-3.47, -0.13, 40.43], [-2.69, 1.45, 39.51], [-2.69, -1.47, 39.11], [-4.45, -1.6, 38.19], [-4.24, 1.45, 38.19], [-1.91, 0.11, 38.2], [-5.22, -0.01, 37.28], [-2.69, 1.45, 36.88], [-6.0, -1.35, 35.96], [-3.67, -0.01, 35.96], [-6.0, 1.33, 35.96], [-2.69, -1.47, 35.04], [-5.22, -0.01, 34.64], [-1.91, -0.13, 33.72], [-4.24, -1.47, 33.72], [-4.44, 1.57, 33.73], [-2.69, 1.46, 32.83], [-2.69, -1.48, 32.43], [-3.49, 0.11, 31.54], [-6.19, 1.4, 31.53], [-3.46, 2.84, 31.53], [-5.23, -0.04, 30.59], [-2.7, 1.48, 30.29], [-4.44, 1.4, 29.35], [-6.88, -0.13, 29.32], [-4.3, -1.41, 29.33], [-2.52, -1.38, 28.69], [-7.76, -1.48, 44.98], [-8.59, 0.1, 44.87], [-1.1, 1.4, 44.87], [-5.98, -1.54, 44.87], [-0.15, -0.01, 44.01], [-5.22, -2.94, 43.65], [-6.97, -3.05, 42.67], [-1.72, -0.01, 42.66], [-1.91, 3.02, 42.67], [-7.76, -1.47, 41.84], [-0.16, -0.01, 41.24], [-0.93, 1.57, 40.43], [-6.2, -1.48, 40.43], [-8.53, -0.13, 40.43], [-5.22, -2.94, 39.51], [-7.76, -1.47, 39.11], [-1.91, 2.79, 38.19], [-6.77, -2.94, 38.19], [-6.98, 0.11, 38.2], [-0.15, -0.01, 37.28], [-5.22, -2.94, 36.88], [-3.46, 3.04, 35.96], [-8.74, -0.01, 35.96], [-0.93, 1.33, 35.96], [-7.76, -1.47, 35.04], [-0.15, -0.01, 34.64], [-6.98, -0.13, 33.72], [-1.71, 2.92, 33.72], [-6.98, -2.82, 33.73], [-5.22, -2.94, 32.83], [-7.75, -1.47, 32.42], [-8.54, 0.11, 31.51], [-1.13, 1.45, 31.52], [-5.97, -1.6, 31.52], [-0.13, 0.02, 30.49], [-5.2, -2.96, 30.24], [-6.93, -2.97, 29.32], [-1.74, 0.09, 29.34], [-1.94, 2.98, 29.32], [-7.89, -1.59, 28.6]], "largest_force_eV_per_A": 0.054}, "notes_on_the_results": {"warnings": ["SrGeTeO₆'s bare levels, and so the dipole, are those of its partly filled plane, and may be far from a real surface's. So may the line-up, where the crystals hardly bond.", "Alone, the slab of Cr₂O₃ has states deep in its gap, as a face that isn't fully reconstructed does. Its bare levels, the dipole and the work may therefore be far from a real surface's, and so may the line-up where the crystals hardly bond."]}, "run_times": ["structure search with the learned potential PET-MAD and D3 (152 atoms): 314 s on 16 vCPUs (Intel Xeon).", "r²SCAN+rVV10 potentials and edges of a bulk crystal in our DFT code, 2 runs (9 to 10 atoms): 5 to 21 s each on 16 vCPUs (AMD EPYC).", "HSE06 band edges of a bulk crystal in our DFT code, 2 runs (9 to 10 atoms): 10 to 43 s each on 16 vCPUs (AMD EPYC, Intel Xeon).", "r²SCAN+rVV10 relaxation of a slab in our DFT code, 3 runs (72 to 152 atoms): 75 to 2,147 s each on 16 vCPUs (AMD EPYC, Intel Xeon).", "r²SCAN+rVV10 single point of a slab in our DFT code (152 atoms): 393 s on 60 vCPUs (Intel Xeon).", "r²SCAN+rVV10 single point of a slab in our DFT code, 2 runs (72 to 80 atoms): 48 to 195 s each on 16 vCPUs (Intel Xeon)."]}